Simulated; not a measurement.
{"formula": "FrKTe", "space_group": "Pnma", "property": "Bader charges", "method": {"name": "r²SCAN+rVV10, with Bader's analysis of the density", "program": "our DFT code", "known_error": "In our tests on over 100 crystals, our DFT code's and VASP's mean charges of an element differed by 0.01 e in the median, and by about 0.3 e at most, in perchlorates, where our DFT code's match a calculation with all the electrons."}, "notes": ["A Bader charge is not an oxidation state: in a salt it's usually smaller, and in an alloy it also counts how the atoms share the space.", "Our own script averages the atoms' charges, and gives any maximum of the density on a bond between two like atoms of a non-metal or metalloid to those atoms.", "The values leave out spin–orbit coupling.", "The remaining notes are on the crystal's structure and ground state.", "Nearly all the compounds of Fr from which the hull is built are copies of like elements' compounds, so a missing competing phase is likelier than usual.", "The gap in r²SCAN+rVV10 is typically 20 to 30% too narrow, by our tests.", "With spin–orbit coupling a gap in r²SCAN+rVV10 is usually too narrow, so it needn't be nearer the real one than the gap without."], "values": {"mean_charges_e": {"Fr": 0.72, "K": 0.77, "Te": -1.49}, "mean_basin_volumes_Å3": {"Fr": 48.7, "K": 23.8, "Te": 64.6}}, "structure": {"cell": {"a": 9.409, "b": 5.758, "c": 10.163}, "sites": [["Fr", "4c", 0.0085, 0.25, 0.1907], ["K", "4c", 0.1513, 0.25, 0.5792], ["Te", "4c", 0.2798, 0.25, 0.9002]], "relaxed_in": "r²SCAN+rVV10", "starting_structure": "a guess, made by putting other elements into another crystal's structure, with its cell estimated from like compounds, by learned potentials and a fit to DFT's volumes"}, "ground_state": {"method": "r²SCAN+rVV10", "program": "our DFT code", "energy_above_hull_meV_per_atom": 0, "magnetic_order": "none"}, "run_times": {"this_property": ["Our DFT code, r²SCAN+rVV10 single point with Bader charges (12 atoms, 72 k-points): 70 s on 4 vCPUs (Intel Xeon)."]}}